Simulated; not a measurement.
{"series": "Reactions of Sn(N(CH3)2)4 in the gas: exchange at Sn–N(CH3)2", "what_changes": "the other molecule", "about": "These values are gathered from the members' own records, and the series may have further members that aren't given here. A pair of members is compared in the methods that have both. The methods disagree on it if two put it in opposite orders, each by more than any stated margin, and it's otherwise too close to tell if one is within that margin. Signs are counted likewise. A percentage is null where the mean size is within the margin. Agreement between methods doesn't show that they're right.", "quantities": [{"quantity": "the reaction's enthalpy at 298 K, in kJ/mol", "methods_and_checks": ["Single points in def2-TZVPD in PySCF, on ωB97X-D3(BJ) structures (or in a few cases ωB97X-V's) that the learned potential OrbMol-v2 proposed, with harmonic thermal terms. Each is one reaction of free molecules in the gas, which was listed by rule, and the pair may react faster in another way. Against measurements on small molecules, ωB97M-V missed three of our five marks. Its reaction enthalpies are off by 7 kJ/mol on average (8%) in 27 cases with no transition metal, which passed, and by 20 (24%) in 14 with one, which missed. Its 16 rates of abstraction are off threefold on average, which passed. Its 12 other rates are off twentyfold, and their changes between like cases by 106%, which missed. The worst are its only two of transition metals: Ti(NMe2)4 with NH3 is ten million times too slow, for no known reason, and Fe(CO)4 with H2, which changes spin, 20,000 times too fast. Its 20 activation energies are off by 7 kJ/mol (42%), which missed. In that order CCSD(T), which lacks that Ti case, is off by 6%, 16%, elevenfold, eightfold and 21%. Four more cases have no calculated rate. Nearly all the rates are of silanes and germanes, and none is of Mo, W, Ru, Rh or Ir, nor of an exchange between centres, a silylation, an addition to an oxo or a transfer of O."], "members": [{"member": "Sn(N(CH3)2)4 + Al(CH3)3 → Sn(N(CH3)2)3(CH3) + Al(N(CH3)2)(CH3)2", "note": "Its own record has doubts.", "ωB97M-V": -80.4, "PW6B95-D3(BJ)": -81.3, "PBE0-D3(BJ)": -81.1, "r²SCAN-D4": -82.5}, {"member": "Sn(N(CH3)2)4 + AlCl3 → Sn(N(CH3)2)3Cl + Al(N(CH3)2)Cl2", "note": "Its own record has doubts.", "ωB97M-V": -46.5, "PW6B95-D3(BJ)": -49.7, "PBE0-D3(BJ)": -50.0, "r²SCAN-D4": -51.0}, {"member": "Sn(N(CH3)2)4 + AlH3 → SnH(N(CH3)2)3 + AlH2(N(CH3)2)", "note": "Its own record has doubts.", "ωB97M-V": -95.3, "PW6B95-D3(BJ)": -97.9, "PBE0-D3(BJ)": -97.9, "r²SCAN-D4": -101.9}, {"member": "Sn(N(CH3)2)4 + BH3 → SnH(N(CH3)2)3 + BH2N(CH3)2", "note": "Its own record has doubts.", "ωB97M-V": -164.7, "PW6B95-D3(BJ)": -170.4, "PBE0-D3(BJ)": -170.9, "r²SCAN-D4": -169.9}, {"member": "Sn(N(CH3)2)4 + CH3OH → Sn(N(CH3)2)3(CH3O) + HN(CH3)2", "note": "Its own record has doubts.", "ωB97M-V": -25.7, "PW6B95-D3(BJ)": -26.1, "PBE0-D3(BJ)": -25.0, "r²SCAN-D4": -30.5}, {"member": "Sn(N(CH3)2)4 + HCOOH → Sn(N(CH3)2)3(HCOO) + HN(CH3)2", "ωB97M-V": -63.6, "PW6B95-D3(BJ)": -64.9, "PBE0-D3(BJ)": -60.1, "r²SCAN-D4": -69.4}, {"member": "Sn(N(CH3)2)4 + HCl → Sn(N(CH3)2)3Cl + HN(CH3)2", "ωB97M-V": -96.8, "PW6B95-D3(BJ)": -101.3, "PBE0-D3(BJ)": -101.9, "r²SCAN-D4": -103.2}, {"member": "Sn(N(CH3)2)4 + HI → Sn(N(CH3)2)3I + HN(CH3)2", "note": "Its own record has doubts.", "ωB97M-V": -115.7, "PW6B95-D3(BJ)": -124.7, "PBE0-D3(BJ)": -126.9, "r²SCAN-D4": -124.2}, {"member": "Sn(N(CH3)2)4 + N2H4 → Sn(N(CH3)2)3(NH2NH) + HN(CH3)2", "ωB97M-V": 3.5, "PW6B95-D3(BJ)": 4.8, "PBE0-D3(BJ)": 3.2, "r²SCAN-D4": 1.9}, {"member": "Sn(N(CH3)2)4 + Si2H6 → Sn(N(CH3)2)3(SiH3) + SiH3N(CH3)2", "ωB97M-V": -69.5, "PW6B95-D3(BJ)": -68.9, "PBE0-D3(BJ)": -67.4, "r²SCAN-D4": -67.0}, {"member": "Sn(N(CH3)2)4 + Si2H6 → SnH(N(CH3)2)3 + CH3N(CH3)SiH2SiH3", "ωB97M-V": -38.0, "PW6B95-D3(BJ)": -38.2, "PBE0-D3(BJ)": -39.3, "r²SCAN-D4": -37.3}, {"member": "Sn(N(CH3)2)4 + SiH2Cl2 → Sn(N(CH3)2)3Cl + SiH2ClN(CH3)2", "note": "Its own record has doubts.", "ωB97M-V": -77.1, "PW6B95-D3(BJ)": -78.8, "PBE0-D3(BJ)": -79.7, "r²SCAN-D4": -80.5}, {"member": "Sn(N(CH3)2)4 + SiH4 → Sn(N(CH3)2)3(SiH3) + HN(CH3)2", "ωB97M-V": -16.3, "PW6B95-D3(BJ)": -24.1, "PBE0-D3(BJ)": -31.6, "r²SCAN-D4": -23.8}, {"member": "Sn(N(CH3)2)4 + Zn(C2H5)2 → Sn(N(CH3)2)3(C2H5) + Zn(N(CH3)2)(C2H5)", "note": "Its own record has doubts.", "ωB97M-V": -20.3, "PW6B95-D3(BJ)": -20.9, "PBE0-D3(BJ)": -23.1, "r²SCAN-D4": -24.0}], "agreement": {"margin": 4.0, "all methods": {"on_each_member's_sign": {"agree": 13, "disagree": 0, "too_close_to_tell": 1}, "on_each_pair's_order": {"agree": 85, "disagree": 1, "too_close_to_tell": 5}}, "PW6B95-D3(BJ) against ωB97M-V": {"on_each_member's_sign": {"agree": 13, "disagree": 0, "too_close_to_tell": 1}, "on_each_pair's_order": {"agree": 86, "disagree": 0, "too_close_to_tell": 5}, "mean_difference": -2.57, "mean_absolute_difference_as_percent_of_the_mean_size": 4.4, "mean_absolute_difference_in_changes_between_members_as_percent_of_their_mean_size": 6.8}, "PBE0-D3(BJ) against ωB97M-V": {"on_each_member's_sign": {"agree": 13, "disagree": 0, "too_close_to_tell": 1}, "on_each_pair's_order": {"agree": 86, "disagree": 1, "too_close_to_tell": 4}, "mean_difference": -3.24, "mean_absolute_difference_as_percent_of_the_mean_size": 6.3, "mean_absolute_difference_in_changes_between_members_as_percent_of_their_mean_size": 10.6}, "r²SCAN-D4 against ωB97M-V": {"on_each_member's_sign": {"agree": 13, "disagree": 0, "too_close_to_tell": 1}, "on_each_pair's_order": {"agree": 87, "disagree": 0, "too_close_to_tell": 4}, "mean_difference": -4.06, "mean_absolute_difference_as_percent_of_the_mean_size": 6.9, "mean_absolute_difference_in_changes_between_members_as_percent_of_their_mean_size": 6.8}}}, {"quantity": "the enthalpy of the fastest path's highest saddle over the free reactants at 298 K, in kJ/mol", "methods_and_checks": ["Single points in def2-TZVPD in PySCF, on ωB97X-D3(BJ) structures (or in a few cases ωB97X-V's) that the learned potential OrbMol-v2 proposed, with harmonic thermal terms. Each is one reaction of free molecules in the gas, which was listed by rule, and the pair may react faster in another way. Against measurements on small molecules, ωB97M-V missed three of our five marks. Its reaction enthalpies are off by 7 kJ/mol on average (8%) in 27 cases with no transition metal, which passed, and by 20 (24%) in 14 with one, which missed. Its 16 rates of abstraction are off threefold on average, which passed. Its 12 other rates are off twentyfold, and their changes between like cases by 106%, which missed. The worst are its only two of transition metals: Ti(NMe2)4 with NH3 is ten million times too slow, for no known reason, and Fe(CO)4 with H2, which changes spin, 20,000 times too fast. Its 20 activation energies are off by 7 kJ/mol (42%), which missed. In that order CCSD(T), which lacks that Ti case, is off by 6%, 16%, elevenfold, eightfold and 21%. Four more cases have no calculated rate. Nearly all the rates are of silanes and germanes, and none is of Mo, W, Ru, Rh or Ir, nor of an exchange between centres, a silylation, an addition to an oxo or a transfer of O."], "members": [{"member": "Sn(N(CH3)2)4 + Al(CH3)3 → Sn(N(CH3)2)3(CH3) + Al(N(CH3)2)(CH3)2", "note": "Its own record has doubts.", "ωB97M-V": -62.1, "PW6B95-D3(BJ)": -65.4, "PBE0-D3(BJ)": -55.9, "r²SCAN-D4": -58.7}, {"member": "Sn(N(CH3)2)4 + BH3 → SnH(N(CH3)2)3 + BH2N(CH3)2", "note": "Its own record has doubts.", "ωB97M-V": -109.8, "PW6B95-D3(BJ)": -118.3, "PBE0-D3(BJ)": -122.9, "r²SCAN-D4": -120.7}, {"member": "Sn(N(CH3)2)4 + CH3OH → Sn(N(CH3)2)3(CH3O) + HN(CH3)2", "note": "Its own record has doubts.", "ωB97M-V": -9.3, "PW6B95-D3(BJ)": -5.6, "PBE0-D3(BJ)": -13.6, "r²SCAN-D4": -23.1}, {"member": "Sn(N(CH3)2)4 + N2H4 → Sn(N(CH3)2)3(NH2NH) + HN(CH3)2", "ωB97M-V": 31.0, "PW6B95-D3(BJ)": 32.9, "PBE0-D3(BJ)": 21.4, "r²SCAN-D4": 11.9}, {"member": "Sn(N(CH3)2)4 + Si2H6 → Sn(N(CH3)2)3(SiH3) + SiH3N(CH3)2", "ωB97M-V": 73.7, "PW6B95-D3(BJ)": 61.2, "PBE0-D3(BJ)": 66.0, "r²SCAN-D4": 66.9}, {"member": "Sn(N(CH3)2)4 + Si2H6 → SnH(N(CH3)2)3 + CH3N(CH3)SiH2SiH3", "ωB97M-V": 28.6, "PW6B95-D3(BJ)": 21.4, "PBE0-D3(BJ)": 19.2, "r²SCAN-D4": 21.0}, {"member": "Sn(N(CH3)2)4 + SiH2Cl2 → Sn(N(CH3)2)3Cl + SiH2ClN(CH3)2", "note": "Its own record has doubts.", "ωB97M-V": -10.0, "PW6B95-D3(BJ)": -12.3, "PBE0-D3(BJ)": -11.2, "r²SCAN-D4": -9.0}, {"member": "Sn(N(CH3)2)4 + SiH4 → Sn(N(CH3)2)3(SiH3) + HN(CH3)2", "ωB97M-V": 112.3, "PW6B95-D3(BJ)": 106.0, "PBE0-D3(BJ)": 89.5, "r²SCAN-D4": 96.3}, {"member": "Sn(N(CH3)2)4 + Zn(C2H5)2 → Sn(N(CH3)2)3(C2H5) + Zn(N(CH3)2)(C2H5)", "note": "Its own record has doubts.", "ωB97M-V": -15.8, "PW6B95-D3(BJ)": -20.8, "PBE0-D3(BJ)": -14.4, "r²SCAN-D4": -21.7}], "agreement": {"margin": 4.0, "all methods": {"on_each_member's_sign": {"agree": 9, "disagree": 0}, "on_each_pair's_order": {"agree": 32, "disagree": 2, "too_close_to_tell": 2}}, "PW6B95-D3(BJ) against ωB97M-V": {"on_each_member's_sign": {"agree": 9, "disagree": 0}, "on_each_pair's_order": {"agree": 34, "disagree": 0, "too_close_to_tell": 2}, "mean_difference": -4.39, "mean_absolute_difference_as_percent_of_the_mean_size": 11.2, "mean_absolute_difference_in_changes_between_members_as_percent_of_their_mean_size": 7.6}, "PBE0-D3(BJ) against ωB97M-V": {"on_each_member's_sign": {"agree": 9, "disagree": 0}, "on_each_pair's_order": {"agree": 32, "disagree": 0, "too_close_to_tell": 4}, "mean_difference": -6.72, "mean_absolute_difference_as_percent_of_the_mean_size": 16.7, "mean_absolute_difference_in_changes_between_members_as_percent_of_their_mean_size": 12.7}, "r²SCAN-D4 against ωB97M-V": {"on_each_member's_sign": {"agree": 9, "disagree": 0}, "on_each_pair's_order": {"agree": 33, "disagree": 0, "too_close_to_tell": 3}, "mean_difference": -8.41, "mean_absolute_difference_as_percent_of_the_mean_size": 18.7, "mean_absolute_difference_in_changes_between_members_as_percent_of_their_mean_size": 11.3}}}]}